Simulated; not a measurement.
{"material": "R-3m Bi₂Te₃(0001) on P4₂/mnm TiO₂(100)", "family": "junctions of semiconductors and insulators", "design": {"substrate": "TiO2", "film": "Bi2Te3", "fit": 1}, "method": "One abrupt interface between two stoichiometric slabs in vacuum, at 0 K, with the film strained to the substrate. Indices are on the axes of each space group's standard setting. Each crystal was relaxed beforehand in r²SCAN+rVV10 in VASP. The learned potential PET-MAD ranked its faces and endings, and with D3 chose the arrangement, and but for magnetic metals and some other magnets set the film's thinning and inner displacements and each slab's far face, which DFT holds as they are. r²SCAN+rVV10 in our DFT code (PAW, 480 eV, dipole correction) relaxed up to 6 Å on each side of the interface, and the same atoms of each slab alone, for up to three pairs of endings. The values are those of the pair with the highest work of separation less the cost of its two cuts, which is the potential's less what the bare slabs gain in DFT. Band edges are those of the unstrained bulk crystals in HSE06, plus any spin–orbit shift, lined up by the atoms' potentials in each slab's middle, and followed to the interface along any field there. The spin–orbit shifts of Bi₂Te₃ are HSE06's own, on that build. They're how far the whole zone's edges move, against the mean potential, when the coupling is turned on.", "check_against_measurements": {"summary": "The valence offsets were compared with published measurements on 103 pairs, whatever face was measured, and the conduction offsets on 40, many of them derived from measured gaps. They were 0.91 and 0.93 eV off (root mean square). Half of the valence offsets were within 0.38 eV, but 19 missed by over 1 eV, and the worst by 3.9 eV. Sorted afterwards, those with a face that is said to be made neutral by a partly filled plane, or with a warning of a field, did no better than predicting no change, and those with a gap of over 6 eV were about 1.2 eV off. The work and the dipole are unchecked. About a fifth of the library was added after this comparison: most of its magnets, ordered alloys and semimetals, every crystal of over 24 atoms, and those with Pr, Nd or a noble gas.", "properties": {"valence offset": {"bar": "missed, with a mean error in a change of 0.92 eV, against a bar of 0.35 and 1.76 for predicting no change", "least_change_taken_as_resolved": "0.95 eV"}, "conduction offset": {"bar": "missed, with a mean error in a change of 0.70 eV, against a bar of 0.35 and 1.42 for predicting no change", "least_change_taken_as_resolved": "0.95 eV"}}}, "known_limit": "Our DFT code often warns that a k-mesh, which is shifted off Γ, lacks the crystal's symmetry. For 107 bulk crystals with that warning, the HSE06 gaps were within 0.1 eV of VASP's. Its effect on the slabs is untested.", "warnings": ["Nothing tests how far the two crystals would react in time, or whether this interface could be grown. Other faces, endings or oxygen contents can give very different values."], "caution": "Some of these results are doubtful; see the notes after them.", "substrate": {"formula": "TiO2", "space_group": "P4_2/mnm", "lattice_lengths_A": [4.587, 4.587, 2.957], "face": "(100)", "cells_in_the_ending": 1, "outer_planes_before_relaxing": "O, Ti at 0.9 Å, O at 1.8 Å, O at 2.3 Å", "on_the_relaxed_bare_face": "each element's outermost atom lies at a depth of 0.0 Å for O and 1.0 Å for Ti", "hse06_gap_eV": 3.37, "r2scan_rvv10_gap_without_spin_orbit_coupling_eV": 2.21, "spin_orbit_coupling_included": false, "bare_ionisation_energy_eV": 8.38, "bare_electron_affinity_eV": 5.0}, "film": {"formula": "Bi2Te3", "space_group": "R-3m", "lattice_lengths_A": [4.393, 4.393, 31.582], "face": "(0001)", "cells_in_the_ending": 1, "outer_planes_before_relaxing": "Te, Bi at 1.7 Å", "on_the_relaxed_bare_face": "each element's outermost atom lies at a depth of 0.0 Å for Te and 1.7 Å for Bi", "note": "The lattice lengths are the unstrained crystal's, and the bare levels the strained film's.", "hse06_gap_eV": 0.08, "r2scan_rvv10_gap_without_spin_orbit_coupling_eV": 0.72, "spin_orbit_coupling_included": true, "bare_ionisation_energy_eV": 5.35, "bare_electron_affinity_eV": 5.27}, "fit": "4 cells of Bi₂Te₃(0001) on 5 of TiO₂(100), with [1-210] along [010], in 67.8 Å² and 180 atoms; the film is strained by +4.4% and −2.8% in the plane and −0.7% along its normal", "values": {"valence_offset_eV": 2.75, "conduction_offset_eV": -0.54, "work_of_separation_J_per_m2": 0.2, "shortest_distance_across_A": 3.16, "interface_dipole_eV": -0.28, "alignment": "straddling (type I), with the lower conduction edge in Bi₂Te₃ and the higher valence edge in Bi₂Te₃"}, "standard_errors": {"valence_offset_eV": 0.2, "conduction_offset_eV": 0.2, "interface_dipole_eV": 0.2}, "definitions": {"valence_offset_eV": "The film's valence edge less the substrate's.", "conduction_offset_eV": "The film's conduction edge less the substrate's.", "work_of_separation_J_per_m2": "The energy to part the interface into two relaxed slabs, with the film still strained.", "shortest_distance_across_A": "The shortest distance between an atom of the substrate and one of the film.", "interface_dipole_eV": "How far joining raises the film's levels against the substrate's, from where a common vacuum level puts them.", "standard_errors": "Rough allowances for tied endings, a field in a slab, charge in r²SCAN's bands or a semimetal's gap on the k-mesh. They aren't statistical, and leave out the method's own error."}, "search": ["the learned potential PET-MAD, with D3's dispersion, relaxed 32 placings, and has a work of separation of 0.28 J/m² for this one", "TiO₂ ends, before relaxing and in one cell of its face, in O, Ti at 0.9 Å, O at 1.8 Å, O at 2.3 Å", "Bi₂Te₃ ends, before relaxing and in one cell of its face, in Te, Bi at 1.7 Å"], "other_endings": [], "bonding": "shortest distance across 3.16 Å (Te–O, the film's atom first); contacts within 1.17 times their covalent radii and 0.7 Å of both atoms' shortest: none", "structure": {"cell_A": [[0.0, 4.587, 0.0], [-14.787, 0.0, 0.0], [0.0, 0.0, 64.0]], "symbols": "O Ti O O Ti O O Ti O O Ti O O Ti O O Ti O O Ti O O Ti O O Ti O O Ti O O Ti O O Ti O O Ti O O Ti O O Ti O O Ti O O Ti O O Ti O O Ti O O Ti O O Ti O O Ti O O Ti O O Ti O O Ti O O Ti O O Ti O O Ti O O Ti O O Ti O O Ti O O Ti O O Ti O O Ti O O Ti O O Ti O O Ti O O Ti O O Ti O O Ti O Te Bi Te Bi Te Te Bi Te Bi Te Te Bi Te Bi Te Te Bi Te Bi Te Te Bi Te Bi Te Te Bi Te Bi Te Te Bi Te Bi Te Te Bi Te Bi Te Te Bi Te Bi Te Te Bi Te Bi Te Te Bi Te Bi Te Te Bi Te Bi Te", "substrate_atoms": 120, "positions_from_the_learned_potential_A": [[-11.83, 1.71, 7.39], [-10.35, 2.21, 8.37], [-11.83, 3.41, 9.15], [-10.35, 1.0, 9.74], [-11.84, 4.55, 10.61], [-10.35, 3.74, 11.5], [-11.83, 1.45, 12.02], [-10.35, 2.29, 12.92], [-11.83, 3.19, 13.82], [-10.35, 0.9, 14.32], [-11.83, 0.0, 15.22], [-10.35, 3.69, 16.11], [-11.83, 1.4, 16.61], [-10.35, 2.29, 17.51], [-11.83, 3.19, 18.41], [-10.35, 0.9, 18.91], [-11.83, 0.0, 19.8], [-10.35, 3.75, 20.72], [-11.83, 1.45, 21.23], [-10.35, 2.27, 22.11], [-11.82, 3.3, 22.99], [-10.35, 1.11, 23.56], [-11.83, 4.52, 24.34], [-10.36, 4.07, 25.38], [-8.87, 1.71, 7.39], [-7.4, 2.21, 8.37], [-8.87, 3.41, 9.15], [-7.39, 1.0, 9.74], [-8.88, 4.55, 10.61], [-7.39, 3.74, 11.5], [-8.87, 1.45, 12.02], [-7.39, 2.29, 12.92], [-8.87, 3.19, 13.82], [-7.39, 0.9, 14.32], [-8.87, 0.0, 15.22], [-7.39, 3.69, 16.11], [-8.87, 1.4, 16.61], [-7.39, 2.29, 17.51], [-8.87, 3.19, 18.41], [-7.39, 0.9, 18.91], [-8.87, 0.0, 19.8], [-7.39, 3.75, 20.73], [-8.87, 1.45, 21.23], [-7.39, 2.27, 22.11], [-8.88, 3.3, 23.01], [-7.4, 1.12, 23.58], [-8.87, 4.52, 24.36], [-7.4, 4.03, 25.37], [-5.92, 1.71, 7.39], [-4.44, 2.21, 8.37], [-5.91, 3.41, 9.15], [-4.44, 1.0, 9.74], [-5.92, 4.55, 10.61], [-4.44, 3.74, 11.5], [-5.91, 1.45, 12.02], [-4.44, 2.29, 12.92], [-5.91, 3.19, 13.82], [-4.44, 0.9, 14.32], [-5.91, 0.0, 15.22], [-4.44, 3.69, 16.11], [-5.91, 1.4, 16.61], [-4.44, 2.29, 17.51], [-5.91, 3.19, 18.41], [-4.44, 0.9, 18.91], [-5.91, 0.0, 19.8], [-4.44, 3.75, 20.73], [-5.91, 1.45, 21.24], [-4.43, 2.27, 22.12], [-5.92, 3.3, 23.01], [-4.44, 1.12, 23.59], [-5.92, 4.51, 24.36], [-4.43, 4.02, 25.36], [-2.96, 1.71, 7.39], [-1.48, 2.21, 8.37], [-2.95, 3.41, 9.15], [-1.48, 1.0, 9.74], [-2.97, 4.55, 10.61], [-1.48, 3.74, 11.5], [-2.96, 1.45, 12.02], [-1.48, 2.29, 12.92], [-2.96, 3.19, 13.82], [-1.48, 0.9, 14.32], [-2.96, 0.0, 15.22], [-1.48, 3.69, 16.11], [-2.96, 1.4, 16.61], [-1.48, 2.29, 17.51], [-2.96, 3.19, 18.41], [-1.48, 0.9, 18.91], [-2.96, 0.0, 19.8], [-1.48, 3.75, 20.72], [-2.96, 1.45, 21.23], [-1.48, 2.27, 22.1], [-2.95, 3.3, 23.01], [-1.48, 1.12, 23.56], [-2.96, 4.52, 24.36], [-1.47, 4.08, 25.37], [-0.0, 1.71, 7.39], [-13.31, 2.21, 8.37], [-14.78, 3.41, 9.15], [-13.31, 1.0, 9.74], [-0.01, 4.55, 10.61], [-13.31, 3.74, 11.5], [-14.79, 1.45, 12.02], [-13.31, 2.29, 12.92], [0.0, 3.19, 13.82], [-13.31, 0.9, 14.32], [0.0, 0.0, 15.22], [-13.31, 3.69, 16.11], [0.0, 1.4, 16.61], [-13.31, 2.29, 17.51], [0.0, 3.19, 18.41], [-13.31, 0.9, 18.91], [0.0, 0.0, 19.8], [-13.31, 3.75, 20.72], [-14.78, 1.45, 21.23], [-13.31, 2.27, 22.1], [-0.01, 3.3, 22.99], [-13.31, 1.13, 23.59], [-14.78, 4.52, 24.33], [-13.31, 3.97, 25.3], [-7.91, 0.02, 56.61], [-6.75, 2.31, 54.92], [-5.6, 0.02, 52.87], [-8.15, 0.02, 50.86], [-6.97, 2.31, 49.16], [-5.59, 0.02, 46.15], [-4.4, 2.31, 44.46], [-6.9, 2.31, 42.43], [-5.69, 0.02, 40.41], [-4.51, 2.31, 38.71], [-6.82, 2.31, 35.7], [-5.63, 0.02, 34.01], [-8.2, 0.03, 32.02], [-7.06, 2.3, 29.96], [-5.88, 0.03, 28.31], [-4.22, 2.32, 56.61], [-3.05, 0.02, 54.92], [-1.9, 2.32, 52.87], [-4.46, 2.31, 50.86], [-3.28, 0.02, 49.16], [-1.89, 2.31, 46.15], [-0.71, 0.02, 44.46], [-3.2, 0.02, 42.43], [-1.99, 2.31, 40.41], [-0.81, 0.02, 38.71], [-3.12, 0.02, 35.7], [-1.94, 2.31, 34.01], [-4.49, 2.3, 32.01], [-3.34, 0.02, 29.9], [-2.19, 2.29, 28.22], [-0.52, 0.02, 56.61], [-14.14, 2.31, 54.92], [-12.99, 0.02, 52.87], [-0.76, 0.02, 50.86], [-14.37, 2.31, 49.16], [-12.98, 0.02, 46.15], [-11.8, 2.31, 44.46], [-14.29, 2.31, 42.43], [-13.08, 0.02, 40.41], [-11.9, 2.31, 38.71], [-14.21, 2.31, 35.7], [-13.03, 0.02, 34.01], [-0.8, 0.04, 32.03], [-14.46, 2.3, 29.96], [-13.28, 0.04, 28.31], [-11.61, 2.32, 56.61], [-10.45, 0.02, 54.92], [-9.3, 2.32, 52.87], [-11.85, 2.31, 50.86], [-10.67, 0.02, 49.16], [-9.28, 2.31, 46.15], [-8.1, 0.02, 44.46], [-10.59, 0.02, 42.43], [-9.39, 2.31, 40.41], [-8.2, 0.02, 38.71], [-10.52, 0.02, 35.7], [-9.33, 2.31, 34.01], [-11.89, 2.3, 32.0], [-10.72, 0.02, 29.9], [-9.55, 2.29, 28.23]], "relaxed_positions_A": [[-11.83, 1.71, 7.39], [-10.35, 2.21, 8.37], [-11.83, 3.41, 9.15], [-10.35, 1.0, 9.74], [-11.84, 4.55, 10.61], [-10.35, 3.74, 11.5], [-11.83, 1.45, 12.02], [-10.35, 2.29, 12.92], [-11.83, 3.19, 13.82], [-10.35, 0.9, 14.32], [-11.83, 0.0, 15.22], [-10.35, 3.69, 16.11], [-11.83, 1.4, 16.61], [-10.35, 2.29, 17.51], [-11.83, 3.19, 18.41], [-10.35, 0.9, 18.91], [-11.83, 0.0, 19.8], [-10.35, 3.73, 20.7], [-11.83, 1.43, 21.22], [-10.35, 2.27, 22.11], [-11.82, 3.3, 22.97], [-10.35, 1.1, 23.56], [-11.83, 4.5, 24.34], [-10.36, 4.02, 25.34], [-8.87, 1.71, 7.39], [-7.4, 2.21, 8.37], [-8.87, 3.41, 9.15], [-7.39, 1.0, 9.74], [-8.88, 4.55, 10.61], [-7.39, 3.74, 11.5], [-8.87, 1.45, 12.02], [-7.39, 2.29, 12.92], [-8.87, 3.19, 13.82], [-7.39, 0.9, 14.32], [-8.87, 0.0, 15.22], [-7.39, 3.69, 16.11], [-8.87, 1.4, 16.61], [-7.39, 2.29, 17.51], [-8.87, 3.19, 18.41], [-7.39, 0.9, 18.91], [-8.87, 0.0, 19.8], [-7.39, 3.73, 20.71], [-8.87, 1.44, 21.22], [-7.39, 2.26, 22.12], [-8.87, 3.3, 22.99], [-7.39, 1.11, 23.58], [-8.87, 4.51, 24.36], [-7.4, 3.98, 25.33], [-5.92, 1.71, 7.39], [-4.44, 2.21, 8.37], [-5.91, 3.41, 9.15], [-4.44, 1.0, 9.74], [-5.92, 4.55, 10.61], [-4.44, 3.74, 11.5], [-5.91, 1.45, 12.02], [-4.44, 2.29, 12.92], [-5.91, 3.19, 13.82], [-4.44, 0.9, 14.32], [-5.91, 0.0, 15.22], [-4.44, 3.69, 16.11], [-5.91, 1.4, 16.61], [-4.44, 2.29, 17.51], [-5.91, 3.19, 18.41], [-4.44, 0.9, 18.91], [-5.91, 0.0, 19.8], [-4.44, 3.73, 20.71], [-5.91, 1.43, 21.23], [-4.44, 2.27, 22.12], [-5.92, 3.3, 22.98], [-4.44, 1.11, 23.58], [-5.91, 4.5, 24.36], [-4.43, 3.97, 25.32], [-2.96, 1.71, 7.39], [-1.48, 2.21, 8.37], [-2.95, 3.41, 9.15], [-1.48, 1.0, 9.74], [-2.97, 4.55, 10.61], [-1.48, 3.74, 11.5], [-2.96, 1.45, 12.02], [-1.48, 2.29, 12.92], [-2.96, 3.19, 13.82], [-1.48, 0.9, 14.32], [-2.96, 0.0, 15.22], [-1.48, 3.69, 16.11], [-2.96, 1.4, 16.61], [-1.48, 2.29, 17.51], [-2.96, 3.19, 18.41], [-1.48, 0.9, 18.91], [-2.96, 0.0, 19.8], [-1.48, 3.73, 20.7], [-2.96, 1.44, 21.22], [-1.48, 2.26, 22.11], [-2.95, 3.3, 22.98], [-1.48, 1.1, 23.56], [-2.96, 4.51, 24.36], [-1.47, 4.02, 25.34], [-0.0, 1.71, 7.39], [-13.31, 2.21, 8.37], [-14.78, 3.41, 9.15], [-13.31, 1.0, 9.74], [-0.01, 4.55, 10.61], [-13.31, 3.74, 11.5], [-14.79, 1.45, 12.02], [-13.31, 2.29, 12.92], [0.0, 3.19, 13.82], [-13.31, 0.9, 14.32], [0.0, 0.0, 15.22], [-13.31, 3.69, 16.11], [0.0, 1.4, 16.61], [-13.31, 2.29, 17.51], [0.0, 3.19, 18.41], [-13.31, 0.9, 18.91], [0.0, 0.0, 19.8], [-13.31, 3.73, 20.7], [-14.78, 1.43, 21.22], [-13.31, 2.27, 22.11], [-0.01, 3.3, 22.97], [-13.31, 1.12, 23.59], [-14.78, 4.5, 24.34], [-13.31, 3.93, 25.27], [-7.92, 0.04, 56.65], [-6.76, 2.33, 54.96], [-5.61, 0.04, 52.91], [-8.16, 0.04, 50.89], [-6.98, 2.33, 49.2], [-5.59, 0.03, 46.19], [-4.41, 2.33, 44.49], [-6.9, 2.33, 42.47], [-5.69, 0.04, 40.44], [-4.51, 2.33, 38.75], [-6.82, 2.33, 35.74], [-5.64, 0.03, 34.04], [-8.2, 0.05, 32.03], [-7.06, 2.31, 30.0], [-5.88, 0.06, 28.33], [-4.22, 2.33, 56.65], [-3.06, 0.04, 54.96], [-1.91, 2.33, 52.91], [-4.46, 2.33, 50.89], [-3.28, 0.04, 49.2], [-1.9, 2.33, 46.19], [-0.71, 0.03, 44.49], [-3.2, 0.03, 42.47], [-2.0, 2.33, 40.44], [-0.82, 0.04, 38.75], [-3.13, 0.03, 35.74], [-1.94, 2.33, 34.04], [-4.5, 2.31, 32.01], [-3.34, 0.04, 29.95], [-2.18, 2.3, 28.26], [-0.52, 0.04, 56.65], [-14.15, 2.33, 54.96], [-13.0, 0.04, 52.91], [-0.76, 0.04, 50.89], [-14.37, 2.33, 49.2], [-12.99, 0.03, 46.19], [-11.8, 2.33, 44.49], [-14.29, 2.33, 42.47], [-13.09, 0.04, 40.44], [-11.91, 2.33, 38.75], [-14.22, 2.33, 35.74], [-13.03, 0.03, 34.04], [-0.81, 0.05, 32.04], [-14.45, 2.32, 30.02], [-13.28, 0.06, 28.35], [-11.62, 2.33, 56.65], [-10.45, 0.04, 54.96], [-9.3, 2.33, 52.91], [-11.86, 2.33, 50.89], [-10.67, 0.04, 49.2], [-9.29, 2.33, 46.19], [-8.1, 0.03, 44.49], [-10.6, 0.03, 42.47], [-9.39, 2.33, 40.44], [-8.21, 0.04, 38.75], [-10.52, 0.03, 35.74], [-9.34, 2.33, 34.04], [-11.89, 2.31, 32.0], [-10.72, 0.04, 29.96], [-9.56, 2.3, 28.25]], "largest_force_eV_per_A": 0.01}, "notes_on_the_results": {"warnings": ["Spin–orbit coupling may close or invert Bi₂Te₃'s gap, so its edges may be out by a few tenths of an eV.", "In r²SCAN's narrower gaps the two crystals' bands overlap, so charge that passes between them may make the offsets too small.", "The comparison with measurements had no search of the whole zone, and took every spin–orbit shift from r²SCAN, so it doesn't test how the edges of Bi₂Te₃ are found here."]}, "run_times": ["structure search with the learned potential PET-MAD and D3 (180 atoms): 425 s on 16 vCPUs (AMD EPYC).", "r²SCAN+rVV10 potentials and edges of a bulk crystal in our DFT code, 2 runs (5 to 6 atoms): 4 to 7 s each on 16 vCPUs (AMD EPYC).", "HSE06 band edges of a bulk crystal in our DFT code, 2 runs (5 to 6 atoms): 6 to 10 s each on 16 vCPUs (AMD EPYC).", "r²SCAN+rVV10 relaxation of a slab in our DFT code, 3 runs (60 to 180 atoms): 98 to 1,016 s each on 16 vCPUs (AMD EPYC, Intel Xeon).", "r²SCAN+rVV10 single point of a slab in our DFT code, 3 runs (60 to 180 atoms): 63 to 521 s each on 16 vCPUs (AMD EPYC, Intel Xeon).", "HSE06 band edges of TiO₂, at listed points and over the zone, in our DFT code (6 atoms): 10 s on 16 vCPUs (AMD EPYC).", "HSE06 band edges of Bi₂Te₃, at listed points and over the zone, in our DFT code (5 atoms): 14 s on 16 vCPUs (AMD EPYC).", "HSE06 band edges of Bi₂Te₃ over the zone, without and with spin–orbit coupling, each started from r²SCAN, in our DFT code (5 atoms): 174 s on 16 vCPUs (Intel Xeon)."]}